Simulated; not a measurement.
{"title": "Ordered monolayers of R–NH₂ (R = 1H,1H,2H,2H-perfluorodecyl) on bare Co(0001)", "method": "Plane-wave PAW DFT in VASP 6.6.1, at 0 K with no vibrations. rev-vdW-DF2 relaxed the structures, and r²SCAN+rVV10, optB88-vdW and BEEF-vdW are single points on those. The three vdW-DFs use VASP's recommended PAW datasets at 500 eV, and r²SCAN+rVV10 harder ones at 600 eV. The single points have real-space projectors, a dipole correction and on a metal a finer mesh of k-points than the relaxations. Smearing is Gaussian, of 0.15 eV on a metal and otherwise 0.03, and energies are extrapolated to none. At each density, rigid molecules with extended chains were packed from random starts, the learned potential PET-MAD-S with D3 relaxed and varied the best of those, and DFT relaxed the lowest few. The free molecule is the lowest of up to four conformers, with its chain extended. The face is a ferromagnet, with collinear spins.", "known_errors": "This kind of calculation missed our marks against measured monolayers, each of which was compared at its measured density, or else at the one with the lowest energy per molecule. For 33 layers the change of work function was off by 0.5 to 0.6 eV (69 to 87%, by the functional), mostly too negative, which is about as poor as guessing one value. Only 8 of those were measured from a clean face, and there rev-vdW-DF2 was off by 0.4 eV (56%). The tilts of 22 were off by 23° (109%), mostly too large. The thicknesses of 13 were off by 18%, and the densities of 18 by 19%, both mostly too small. The energies are unchecked. A second, harder search of 55 random layers found a packing over 0.1 eV lower for 3 of them, by up to 0.3 eV (16%). It moved their changes of work function, which depend strongly on the packing, by about 0.14 eV (12%) on average, and by up to 1.6 eV. Finer k-points moved 16 layers' energies by at most 0.02 eV (0.3% on average). The layer is a perfect crystal with at most three molecules in its cell, on a flat face. So small a cell can space the heads unevenly, which overstates a layer's crowding. A real layer has disordered chains, domains and pinholes, and may rebuild the face, as thiolates do on Cu, Ag and Au by binding adatoms. The search started from the stated form of the head, with acidic protons free to move, so another form may be lower. No barrier to forming the layer, or to its falling apart, was calculated. The energies leave out the entropy that a gas loses on binding, and any solvent, so they don't by themselves say which density forms. ", "face": {"name": "bare Co(0001)", "made": "The slab was cut from the bulk crystal, with 4 atomic layers. The lowest 2 are held at the bulk's places. It keeps the lattice constants of r²SCAN+rVV10, and was relaxed again in each layer's own cell."}, "molecule": {"formula": "C₁₀H₆F₁₇N", "smiles": "NCCC(F)(F)C(F)(F)C(F)(F)C(F)(F)C(F)(F)C(F)(F)C(F)(F)C(F)(F)F", "R": "1H,1H,2H,2H-perfluorodecyl"}, "equation": "R–NH₂ → RNH₂*", "notation": "* marks what is on the face, and a negative energy is downhill from the clean face and the gas. A tilt is from the face's normal, and the thickness runs from the clean face's highest atom to each molecule's highest, both other than H, and is averaged over the cell's molecules. The change of work function is that of the vacuum level over the face, against that under the slab. The change of moment is the whole cell's spin less the clean slab's, and is uncertain by about 0.2 μB, a third of a thiolate's.", "layers": [{"molecules_per_nm²": 3.81, "area_per_molecule_Å²": 26.3, "molecules_in_the_cell": 2, "k_points": "4×8, and 3×6 in r²SCAN+rVV10", "energy_of_the_equation_per_molecule_eV": {"rev-vdW-DF2": -1.55, "r²SCAN+rVV10": -1.86, "optB88-vdW": -2.09, "BEEF-vdW": -1.34}, "energy_per_area_in_rev-vdW-DF2_eV_per_nm²": -5.9, "change_of_work_function_eV": {"rev-vdW-DF2": -1.57, "r²SCAN+rVV10": -1.65, "optB88-vdW": -1.56, "BEEF-vdW": -1.44}, "change_of_moment_per_molecule_μB": {"rev-vdW-DF2": -0.4, "r²SCAN+rVV10": -0.1, "optB88-vdW": -0.4, "BEEF-vdW": -0.3}, "work_function_of_the_clean_slab_eV": {"rev-vdW-DF2": 5.23, "r²SCAN+rVV10": 5.12, "optB88-vdW": 5.24, "BEEF-vdW": 5.14}, "tilt_of_each_tail_degrees": [28, 28], "thickness_Å": 14.2, "gauche_bonds_within_the_cell's_tails": 0, "each_molecule's_bonds_to_the_face_Å": ["N–Co 2.11", "N–Co 2.12"], "packings_relaxed_with_the_potential": 80, "DFT's_other_packings_above_it_eV_per_molecule": [0.03, 0.04]}, {"molecules_per_nm²": 3.17, "area_per_molecule_Å²": 31.5, "molecules_in_the_cell": 1, "k_points": "7×9, and 5×6 in r²SCAN+rVV10", "energy_of_the_equation_per_molecule_eV": {"rev-vdW-DF2": -1.59, "r²SCAN+rVV10": -1.9, "optB88-vdW": -2.13, "BEEF-vdW": -1.31}, "energy_per_area_in_rev-vdW-DF2_eV_per_nm²": -5.0, "change_of_work_function_eV": {"rev-vdW-DF2": -1.33, "r²SCAN+rVV10": -1.38, "optB88-vdW": -1.32, "BEEF-vdW": -1.23}, "change_of_moment_per_molecule_μB": {"rev-vdW-DF2": -0.3, "r²SCAN+rVV10": 0.0, "optB88-vdW": -0.3, "BEEF-vdW": -0.3}, "work_function_of_the_clean_slab_eV": {"rev-vdW-DF2": 5.23, "r²SCAN+rVV10": 5.11, "optB88-vdW": 5.24, "BEEF-vdW": 5.14}, "tilt_of_each_tail_degrees": [44], "thickness_Å": 12.2, "gauche_bonds_within_the_cell's_tails": 0, "each_molecule's_bonds_to_the_face_Å": ["N–Co 2.09"], "packings_relaxed_with_the_potential": 80, "DFT's_other_packings_above_it_eV_per_molecule": [0.04, 0.04]}, {"molecules_per_nm²": 2.72, "area_per_molecule_Å²": 36.8, "molecules_in_the_cell": 1, "k_points": "7×7, and 5×5 in r²SCAN+rVV10", "energy_of_the_equation_per_molecule_eV": {"rev-vdW-DF2": -1.63, "r²SCAN+rVV10": -1.82, "optB88-vdW": -2.07, "BEEF-vdW": -1.39}, "energy_per_area_in_rev-vdW-DF2_eV_per_nm²": -4.4, "change_of_work_function_eV": {"rev-vdW-DF2": -1.12, "r²SCAN+rVV10": -1.17, "optB88-vdW": -1.11, "BEEF-vdW": -1.01}, "change_of_moment_per_molecule_μB": {"rev-vdW-DF2": -0.3, "r²SCAN+rVV10": 0.0, "optB88-vdW": -0.4, "BEEF-vdW": -0.2}, "work_function_of_the_clean_slab_eV": {"rev-vdW-DF2": 5.23, "r²SCAN+rVV10": 5.11, "optB88-vdW": 5.23, "BEEF-vdW": 5.14}, "tilt_of_each_tail_degrees": [48], "thickness_Å": 11.7, "gauche_bonds_within_the_cell's_tails": 0, "each_molecule's_bonds_to_the_face_Å": ["N–Co 2.09"], "packings_relaxed_with_the_potential": 62, "DFT's_other_packings_above_it_eV_per_molecule": [0.02, 0.05]}], "between_the_densities": {"molecules_per_nm²_with_the_lowest_energy_per_molecule": {"rev-vdW-DF2": 2.72, "r²SCAN+rVV10": 3.17, "optB88-vdW": 3.17, "BEEF-vdW": 2.72}, "one_density_is_within_0.05_eV_of_the_lowest_in_every_method": false, "energy_of_each_added_molecule_eV": {"from 2.72 to 3.17 per nm²": {"rev-vdW-DF2": -1.4, "r²SCAN+rVV10": -2.4, "optB88-vdW": -2.5, "BEEF-vdW": -0.9}, "from 3.17 to 3.81 per nm²": {"rev-vdW-DF2": -1.4, "r²SCAN+rVV10": -1.6, "optB88-vdW": -1.9, "BEEF-vdW": -1.5}}, "note": "An added molecule's energy is a small difference between two layers, which magnifies their errors several times."}, "structure_of_one_layer": {"molecules_per_nm²": 3.17, "cell_Å": [[-1.232, 6.4, 0.0], [-4.927, 0.0, 0.0], [0.0, 0.0, 42.0]], "atoms_Å": ["Co -2.46 1.42 1.00 held", "Co -1.23 0.71 3.00 held", "Co -2.46 1.44 5.06", "Co -1.22 0.69 6.96", "Co -3.69 3.56 1.00 held", "Co -2.46 2.84 3.00 held", "Co -3.67 3.54 5.06", "Co -2.46 2.84 7.13", "Co -4.93 5.69 1.00 held", "Co -3.69 4.98 3.00 held", "Co -4.92 5.68 5.03", "Co -3.71 4.99 6.96", "Co -4.93 1.42 1.00 held", "Co -3.69 0.71 3.00 held", "Co -4.92 1.42 5.02", "Co -3.71 0.69 6.96", "Co -1.23 3.56 1.00 held", "Co -4.93 2.84 3.00 held", "Co -1.24 3.55 5.05", "Co -4.92 2.83 6.94", "Co -2.46 5.69 1.00 held", "Co -1.23 4.98 3.00 held", "Co -2.46 5.69 5.03", "Co -1.22 4.98 6.97", "N -2.48 2.64 9.21", "C -3.31 3.54 10.06", "C -2.46 4.68 10.63", "C -3.31 5.53 11.54", "F -3.99 4.73 12.43", "F -4.28 6.22 10.81", "C -2.51 6.58 12.37", "F -1.50 5.92 13.00", "F -1.97 7.49 11.49", "C -3.33 7.37 13.46", "F -4.33 8.05 12.82", "F -3.87 6.46 14.32", "C -2.50 8.40 14.30", "F -1.47 7.74 14.90", "F -2.00 9.34 13.45", "C -3.32 9.14 15.42", "F -3.84 8.20 16.26", "F -4.33 9.83 14.82", "C -2.49 10.15 16.29", "F -1.95 11.09 15.47", "F -1.49 9.47 16.92", "C -3.32 10.90 17.39", "F -4.32 11.61 16.79", "F -3.87 9.99 18.24", "C -2.52 11.92 18.27", "F -1.98 12.89 17.51", "F -3.38 12.49 19.14", "F -1.55 11.30 18.97", "H -2.81 1.67 9.31", "H -1.50 2.63 9.53", "H -3.75 2.96 10.89", "H -4.12 3.95 9.44", "H -1.62 4.28 11.22", "H -2.06 5.31 9.81"]}, "run_times": ["rev-vdW-DF2 relaxation of a molecule in VASP, with the learned potential PET-MAD-S choosing the steps, 2 runs (34 atoms): 573 to 950 s each on 32 vCPUs (AMD EPYC, Intel Xeon).", "single points of a molecule in VASP, in rev-vdW-DF2, optB88-vdW, BEEF-vdW (34 atoms): 1,063 s on 32 vCPUs (AMD EPYC).", "single points of a molecule in VASP, in r²SCAN+rVV10 (34 atoms): 461 s on 32 vCPUs (AMD EPYC).", "search over packings with the learned potential PET-MAD-S and D3 (108 atoms): 564 s on 32 vCPUs (Intel Xeon).", "rev-vdW-DF2 relaxation in VASP, with the learned potential PET-MAD-S choosing the steps, 9 runs (58 to 108 atoms): 6,851 to 31,877 s each on 32 vCPUs (AMD EPYC, Intel Xeon).", "rev-vdW-DF2 relaxation in VASP, with the learned potential PET-MAD-S choosing the steps, 6 runs (24 to 40 atoms): 2,689 to 10,462 s each on 16 vCPUs (AMD EPYC).", "single points in VASP, with no result as it ran out of memory: 5,452 s on 32 vCPUs (AMD EPYC).", "single points in VASP, in rev-vdW-DF2, optB88-vdW, BEEF-vdW, with spin (108 atoms): 9,933 s on 60 vCPUs (AMD EPYC).", "single points in VASP, with no result as it passed its time limit: 39,604 s on 32 vCPUs (AMD EPYC).", "single points in VASP, in r²SCAN+rVV10, with spin (108 atoms): 21,975 s on 60 vCPUs (AMD EPYC).", "single points in VASP, in rev-vdW-DF2, optB88-vdW, BEEF-vdW, with spin, 5 runs (24 to 62 atoms): 4,740 to 9,612 s each on 32 vCPUs (AMD EPYC, Intel Xeon).", "single points in VASP, in r²SCAN+rVV10, with spin, 5 runs (24 to 62 atoms): 8,538 to 16,690 s each on 32 vCPUs (AMD EPYC).", "search over packings with the learned potential PET-MAD-S and D3, 2 runs (58 to 62 atoms): 402 to 430 s each on 16 vCPUs (AMD EPYC)."]}